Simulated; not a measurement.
{"formula": "Y2Rh4In3", "space_group": "Cmce", "property": "Bader charges", "method": {"name": "r²SCAN, with Bader's analysis of the density", "program": "our DFT code", "known_error": "In our tests on over 100 crystals, our DFT code's and VASP's mean charges of an element differed by 0.01 e in the median, and by about 0.3 e at most, in perchlorates, where our DFT code's match a calculation with all the electrons."}, "notes": ["Sites are numbered by element in the order of the structure's list, and are given only where an element's atoms differ by 0.05 e or more.", "A Bader charge is not an oxidation state: in a salt it's usually smaller, and in an alloy it also counts how the atoms share the space.", "Our own script averages the atoms' charges, and gives any maximum of the density on a bond between two like atoms of a non-metal or metalloid to those atoms.", "Electrons between the atoms, as in an electride, count as an atom's unless the density has a maximum there."], "structure": {"cell": {"a": 5.881, "b": 16.887, "c": 7.066}, "sites": [["Y", "8f", 0, 0.1005, 0.4154], ["Rh", "8e", 0.25, 0.4238, 0.25], ["Rh", "8f", 0, 0.1621, 0.0328], ["In", "4a", 0, 0, 0], ["In", "8e", 0.25, 0.2641, 0.25]], "relaxed_in": "r²SCAN", "starting_structure": "a guess, made by putting other elements into a known structure and scaling its cell"}, "values": {"mean_charges_e": {"Y": 1.69, "Rh": -1.04, "In": 0.26}, "charges_of_unlike_sites_e": {"Rh1": -0.98, "Rh2": -1.09, "In1": 0.16, "In2": 0.3}, "mean_basin_volumes_Å3": {"Y": 15.8, "Rh": 21.6, "In": 19.1}}, "ground_state": {"method": "r²SCAN", "program": "our DFT code", "energy_above_hull_meV_per_atom": 60, "magnetic_order": "none"}, "run_times": {"this_property": ["Our DFT code, r²SCAN single point with Bader charges (18 atoms, 240 k-points): 28 s on 16 vCPUs (Intel Xeon)."]}}